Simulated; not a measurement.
{"formula": "Ra2Sc2O5", "space_group": "Pbam", "property": "effective masses", "method": {"name": "r²SCAN without spin–orbit coupling or phonons, as the bare bands' conductivity masses, averaged over each edge's carriers at 300 K", "program": "The DFT code and BoltzTraP2 26.3.1"}, "notes": ["A carrier's mass is the harmonic mean over directions.", "The distance to the next band is the least at one k-point, among the states within 0.1 eV of the edge.", "Coordinates of k are in the reciprocal axes of the conventional cell.", "The remaining notes are on the crystal's structure and ground state.", "Nearly all the compounds of Ra from which the hull is built are copies of like elements' compounds, so a missing competing phase is likelier than usual.", "The gap in r²SCAN is typically 20 to 30% too narrow, by our tests."], "caution": "Some of these results are doubtful; see the notes after them.", "values": {"electron_mass_mₑ": 1.2, "electron_masses_by_direction_mₑ": {"along c": 0.8, "along a": 1.4, "along b": 2.2}, "electron_density_of_states_mass_mₑ": 1.2, "effective_density_of_conduction_states_at_300_K_per_cm3": 3.4e+19, "conduction_bottom_at": "zone-boundary point k = (0, 0, 0.5)", "distance_to_the_next_conduction_band_eV": 0.02, "hole_mass_mₑ": 4.2, "hole_masses_by_direction_mₑ": {"along c": 2.4, "along a": 4.3, "along b": 17}, "hole_density_of_states_mass_mₑ": 6.0, "effective_density_of_valence_states_at_300_K_per_cm3": 3.7e+20, "valence_top_at": "zone-boundary point k = (0.5, 0.5, 0.5)", "distance_to_the_next_valence_band_eV": 0.0}, "structure": {"cell": {"a": 6.071, "b": 12.024, "c": 4.055}, "sites": [["Ra", "4g", 0.2414, 0.1261, 0], ["Sc", "4h", 0.2244, 0.8654, 0.5], ["O", "2b", 0, 0, 0.5], ["O", "4g", 0.2066, 0.3959, 0], ["O", "4h", 0.0045, 0.745, 0.5]], "relaxed_in": "r²SCAN", "starting_structure": "a guess, made by putting other elements into another crystal's structure, with its cell estimated from like compounds, by learned potentials and a fit to DFT's volumes"}, "ground_state": {"method": "r²SCAN", "program": "dft", "energy_above_hull_meV_per_atom": 21, "magnetic_order": "none"}, "notes_on_the_results": {"notes": ["Two bands meet at the valence top, to within 5 meV."], "on_the_method": {"known_error": "We have no test on bands as narrow as its holes', whose masses depend strongly on the functional, and whose real carriers often hop as small polarons, while in our tests the electrons' masses of 12 semiconductors were 8% off HSE06's."}}, "run_times": {"this_property": ["r²SCAN single point with band energies, 5 runs (18 atoms, 32 k-points): from 14 s (bands at 42 k-points) to 40 s (bands at 320 k-points) on 16 vCPUs (Intel Xeon), summing to 2.5 min.", "BoltzTraP2, band interpolation and Boltzmann transport (18 atoms, 6 bands, 266 irreducible k-points): 4 s on 4 vCPUs (Intel Xeon).", "Together these used 41 vCPU-minutes."]}}